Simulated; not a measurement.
{"series": "Adsorption of GeH4 on hydroxylated (0001) faces of semiconductors", "what_changes": "the compound", "about": "These values are gathered from the members' own records, and the series may have further members that aren't given here. A pair of members is compared in the methods that have both. The methods disagree on it if two put it in opposite orders, each by more than any stated margin, and it's otherwise too close to tell if one is within that margin. Signs are counted likewise. A percentage is null where the mean size is within the margin. Agreement between methods doesn't show that they're right.", "quantities": [{"quantity": "adsorption energy, in eV", "methods_and_checks": ["Plane-wave PAW DFT, with one adsorbate in a periodic slab's cell. A learned potential proposed the poses, r²SCAN+rVV10 relaxed the best, and the other functionals took its lowest structure, which they relaxed again on metals and left as it was elsewhere, so another form may be lower in them. Each value is for the lowest structure found in which the adsorbate stays whole, counted from the clean slab and the free adsorbate, and is negative for binding. A member that reacted in every start, or in effect in its lowest structure, is missing. Reactions weren't searched for and no barrier was calculated, so a member with no remark on a lower product may be only metastable too. Members can also differ in their cell, as each one's coverage shows, and unlike surfaces in their slab's thickness and in how fully they're ended."], "members": [{"member": "4H-SiC(0001), with one OH on each top Si atom", "note": "1.0 per nm²; no bond to the surface; its class is unchecked against measurements", "r²SCAN+rVV10": -0.2, "rev-vdW-DF2": -0.18, "RPBE-D3": -0.2, "HSE06-D3": -0.24, "ωB97M-V": -0.22}, {"member": "GaN(0001), with OH on three in four of the top Ga atoms and H₂O on the rest", "note": "1.0 per nm²; no bond to the surface; counted from a metastable form of the clean slab; its class is unchecked against measurements", "r²SCAN+rVV10": -0.22, "rev-vdW-DF2": -0.18, "RPBE-D3": -0.2, "HSE06-D3": -0.25, "ωB97M-V": -0.23}, {"member": "hydroxylated wurtzite ZnO(0001), with 5.6 bridging OH per nm²", "note": "0.9 per nm²; no bond to the surface; its class is unchecked against measurements", "r²SCAN+rVV10": -0.39, "rev-vdW-DF2": -0.26, "RPBE-D3": -0.44, "HSE06-D3": -0.41, "ωB97M-V": -0.4}], "agreement": {"margin": 0.05, "all methods": {"on_each_member's_sign": {"agree": 3, "disagree": 0}, "on_each_pair's_order": {"agree": 2, "disagree": 0, "too_close_to_tell": 1}}, "rev-vdW-DF2 against r²SCAN+rVV10": {"on_each_member's_sign": {"agree": 3, "disagree": 0}, "on_each_pair's_order": {"agree": 2, "disagree": 0, "too_close_to_tell": 1}, "mean_difference": 0.0633, "mean_absolute_difference_as_percent_of_the_mean_size": 23.5, "mean_absolute_difference_in_changes_between_members_as_percent_of_their_mean_size": 57.9}, "RPBE-D3 against r²SCAN+rVV10": {"on_each_member's_sign": {"agree": 3, "disagree": 0}, "on_each_pair's_order": {"agree": 2, "disagree": 0, "too_close_to_tell": 1}, "mean_difference": -0.01, "mean_absolute_difference_as_percent_of_the_mean_size": 8.6, "mean_absolute_difference_in_changes_between_members_as_percent_of_their_mean_size": 36.8}, "HSE06-D3 against r²SCAN+rVV10": {"on_each_member's_sign": {"agree": 3, "disagree": 0}, "on_each_pair's_order": {"agree": 2, "disagree": 0, "too_close_to_tell": 1}, "mean_difference": -0.03, "mean_absolute_difference_as_percent_of_the_mean_size": 11.1, "mean_absolute_difference_in_changes_between_members_as_percent_of_their_mean_size": 10.5}, "ωB97M-V against r²SCAN+rVV10": {"on_each_member's_sign": {"agree": 3, "disagree": 0}, "on_each_pair's_order": {"agree": 2, "disagree": 0, "too_close_to_tell": 1}, "mean_difference": -0.0133, "mean_absolute_difference_as_percent_of_the_mean_size": 4.9, "mean_absolute_difference_in_changes_between_members_as_percent_of_their_mean_size": 5.3}}}]}